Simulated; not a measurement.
{"formula": "Fr3P", "space_group": "P6_3/mmc", "property": "orbital make-up of the electronic states", "method": {"name": "r²SCAN+rVV10, with Löwdin's projections of the states", "program": "our DFT code", "known_error": "In our tests on 61 crystals, our DFT code and VASP agreed within 0.05 eV on a centre and 1 point on a share nine times in ten, but another choice of orbitals often changes a share by 10 to 60% of itself, and typically moves a centre by 0.1 eV, or by 0.3 for an early metal's d and 0.7 for a metal's p."}, "notes": ["Our DFT code projects the states on free atoms' orbitals, made orthogonal by Löwdin's method, and our own script averages over energy, so counts and shares are approximate.", "A shell's centre is the mean energy of the middle 80% of its filled states, over all its element's atoms, and its marks are the means around their 10% and 90% points. Its count includes its share of the bonds, so a formally empty shell has one too.", "Energies are from the Fermi level, and states are counted down to −17 eV. A shell may have gaps between its marks, so its centre is a mean and needn't be a level. Weight in a distant band can pull a mark far out, and the centre too.", "Densities of states are of both spins, and are converged to about 5%, except beside narrow peaks and in dips. Those at the Fermi level are averaged over about 0.1 eV, so beside a steep edge they take in its tail.", "The empty d shell of Fr isn't projected on, though those of Ca, Sr and Ba are. So the other atoms' figures take in part of that weight, and can read up to about a fifth higher than they would beside one of those three.", "The rest of the states lies in shells that aren't named, such as most elements' outer s, or in no orbital, as between the atoms. Most metals' empty p shells aren't projected on, so their neighbours' counts and shares take in part of that weight.", "The values leave out spin–orbit coupling.", "The remaining notes are on the crystal's structure and ground state.", "Nearly all the compounds of Fr from which the hull is built are copies of like elements' compounds, so a missing competing phase is likelier than usual."], "caution": "The crystal's structure or ground state is in some doubt; see the notes after the results.", "structure": {"cell": {"a": 6.282, "c": 11.236}, "sites": [["Fr", "2b", 0, 0, 0.25], ["Fr", "4f", "1/3", "2/3", 0.5786], ["P", "2c", "1/3", "2/3", 0.25]], "relaxed_in": "r²SCAN+rVV10", "starting_structure": "a guess, made by putting other elements into another crystal's structure, with its cell estimated from like compounds, by learned potentials and a fit to DFT's volumes"}, "values": {"filled_shells": {"P 3p": {"electrons_per_atom": 4.7, "centre_eV": -0.45, "lower_mark_eV": -0.9, "upper_mark_eV": -0.1}}, "states_at_the_fermi_level_per_eV_per_atom": null, "mean_states_per_eV_per_atom_in_ranges_from_the_fermi_level": {"−1.5 to 0 eV": 1.0, "−0.3 to 0 eV": 1.42, "0 to 0.3 eV": 0.033, "0 to 1.5 eV": 0.25}, "shares_at_the_fermi_level_percent": {"P 3p": 83, "the rest": 17}, "states_at_the_fermi_level_per_eV_per_atom_of_its_element": null}, "ground_state": {"method": "r²SCAN+rVV10", "program": "our DFT code", "energy_above_hull_meV_per_atom": 26, "magnetic_order": "none"}, "notes_on_the_results": {"notes": ["No value is given for the states at the Fermi level, since the states vary too steeply with energy there for an average to describe them.", "Within 1.5 eV of the Fermi level the density of states, per eV and atom and averaged over about 0.1 eV, is highest (2.34) at −0.40 eV. It stays above half of that from −0.58 to −0.08 eV. Unaveraged, it is under 0.002, as in a gap or a very light band, from about −7.38 to −1.03 eV.", "The remaining notes are on the crystal's structure and ground state.", "Another structure of this formula, one built by analogy with a form of Cs₃As, in space group P6_3cm, lies 19 meV per atom below the crystal.", "The ground state's bands, in r²SCAN+rVV10, touch or overlap only slightly, and that functional can close a real gap."]}, "run_times": {"this_property": ["Our DFT code, r²SCAN+rVV10 single point with density of states (8 atoms, 196 k-points, 864-point k-mesh for the density of states): 38 s on 16 vCPUs (Intel Xeon)."]}}